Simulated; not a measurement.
{"material": "Im-3m W(100) on I-4m2 KGa₃(112)", "family": "metals on semiconductors and insulators", "design": {"substrate": "KGa3", "film": "W", "fit": 1}, "method": "One abrupt interface between two stoichiometric slabs in vacuum, at 0 K, with the film strained to the substrate. Each crystal was relaxed beforehand in r²SCAN+rVV10 in VASP. The learned potential PET-MAD ranked its faces and endings, and with D3 chose the arrangement, and but for a ferromagnet set the film's thinning and inner displacements and each slab's far face, which DFT holds as they are. r²SCAN+rVV10 in our DFT code (PAW, 480 eV, dipole correction) relaxed up to 6 Å on each side of the interface, and the same atoms of each slab alone, for up to three pairs of endings. The values are those of the pair with the highest work of separation less what its two cuts cost in the potential. Band edges are those of the unstrained bulk crystals in HSE06, plus any spin–orbit shift from r²SCAN in VASP, lined up by the atoms' potentials in each slab's middle, and followed to the interface along any field there.", "check_against_measurements": {"summary": "The barriers were compared with published measurements on 249 pairs, whatever face was measured and with a pair's two barriers related by its measured gap, and were 0.45 eV off for electrons and 0.53 for holes (root mean square), with the largest misses on wide gaps. Their differences between two substrates under one metal beat predicting none, though for electrons only narrowly without the gaps of over 5 eV, but those between two metals on one substrate didn't: they were 0.44 eV off against 0.38, though 70% of those measured at 0.2 eV or more had the right sign. The works were compared with those of 62 pairs, mostly from liquid drops on ceramics or glass and then raised by 28% (the median by which the solid metals' calculated surface energies exceed their liquids' measured surface tensions), and were 0.76 J/m² too high on average, most of all on nitrides, SiC and diamond, and their differences were worse than predicting none (1.04 against 0.54 J/m²). The dipole is unchecked. Where two metals' barriers were calculated to differ by 0.65 eV or more, the measured difference was typically a third of that, so a ranking of metals is the calculation's, and may not hold in real contacts. The 25 electron barriers that were calculated at 0.6 eV or less, with 1.5 eV or more for holes, were 0.5 eV too low on average. About a fifth of the library was added after this comparison: most of its magnets, ordered alloys and semimetals, every crystal of over 24 atoms, and those with Pr, Nd or a noble gas. Eleven electron barriers with those metals, seven of them Cr's, were then 0.77 eV off, or 0.43 without Cr on BN, which was 2.2 eV too low. Three more were stopped unfinished.", "properties": {"electron barrier": {"bar": "missed, with an error in a change of substrate of 0.63 eV, against a bar of 0.40 and 1.31 for predicting no change", "least_change_taken_as_resolved": "0.65 eV"}, "hole barrier": {"bar": "missed, with an error in a change of substrate of 0.80 eV, against a bar of 0.40 and 1.71 for predicting no change", "least_change_taken_as_resolved": "0.8 eV"}}, "failed": {"a barrier's change between two metals on one substrate": "an error of 0.44 eV, against a bar of 0.40 and 0.38 for predicting no change", "work of separation": "an error in a change of 1.04 J/m², against a bar of 0.45 and 0.54 for predicting no change"}}, "known_limit": "An outer plane is only partly filled on KGa₃(112) (which keeps Ga of a plane of Ga₂). Such a face's bare levels may be far from a real surface's, and so may the line-up where the crystals hardly bond. Against measurements of liquid metals on crystals with a gap, this method's works of separation did worse than predicting no change. They are those of ideal, clean faces, and can be many times the measured ones, above all on diamond, SiC and nitrides. Our DFT code often warns that a k-mesh, which is shifted off Γ, lacks the crystal's symmetry. For 107 bulk crystals with that warning, the HSE06 gaps were within 0.1 eV of VASP's. Its effect on the slabs is untested.", "warnings": ["Nothing tests whether the two crystals would react, or whether this interface could be grown. Other faces, endings or oxygen contents can give very different values."], "caution": "Some of these results are doubtful; see the notes after them.", "substrate": {"formula": "KGa3", "space_group": "I-4m2", "lattice_lengths_A": [6.18, 6.18, 14.661], "face": "(112)", "cells_in_the_ending": 1, "outer_planes_before_relaxing": "Ga, Ga at 0.5 Å, KGa at 0.9 Å, Ga at 1.5 Å", "hse06_gap_eV": 0.52, "spin_orbit_coupling_included": true, "bare_ionisation_energy_eV": 3.66, "bare_electron_affinity_eV": 3.14}, "film": {"formula": "W", "space_group": "Im-3m", "lattice_lengths_A": [3.159, 3.159, 3.159], "face": "(100)", "cells_in_the_ending": 1, "outer_planes_before_relaxing": "W, W at 1.6 Å", "bare_work_function_eV": 4.45}, "fit": "8 cells of W(100) on 1 of KGa₃(112), with [011] along [11-1], in 74.6 Å² and 136 atoms; the film is strained by −2.2% and −4.5% in the plane and +2.7% along its normal", "values": {"electron_barrier_eV": 0.49, "hole_barrier_eV": 0.03, "work_of_separation_J_per_m2": 3.11, "shortest_distance_across_A": 2.58, "interface_dipole_eV": 0.82}, "standard_errors": {"electron_barrier_eV": 0.2, "hole_barrier_eV": 0.2}, "definitions": {"electron_barrier_eV": "The substrate's conduction edge less the Fermi level.", "hole_barrier_eV": "The Fermi level less the substrate's valence edge.", "work_of_separation_J_per_m2": "The energy to part the interface into two relaxed slabs, with the film still strained.", "shortest_distance_across_A": "The shortest distance between an atom of the substrate and one of the film.", "interface_dipole_eV": "How far joining raises the film's levels against the substrate's, from where a common vacuum level puts them.", "standard_errors": "Rough allowances for tied endings, a field in a slab or charge in r²SCAN's bands. They aren't statistical, and leave out the method's own error."}, "search": ["the learned potential PET-MAD, with D3's dispersion, relaxed 32 placings, and has a work of separation of 3.02 J/m² for this one", "KGa₃ ends, before relaxing and in one cell of its face, in Ga, Ga at 0.5 Å, KGa at 0.9 Å, Ga at 1.5 Å"], "other_endings": [], "bonding": "shortest distance across 2.58 Å (W–Ga, the film's atom first); contacts within 1.17 times their covalent radii and 0.7 Å of both atoms' shortest: W–Ga 32.2 per nm² at 2.58–3.28 Å, W–K 2.7 per nm² at 3.42–4.09 Å", "structure": {"cell_A": [[8.534, 0.0, 0.0], [0.0, 8.739, 0.0], [0.0, 0.0, 48.0]], "symbols": "Ga Ga K Ga Ga K Ga Ga Ga K Ga Ga Ga Ga K Ga Ga K Ga Ga Ga K Ga Ga Ga Ga K Ga Ga K Ga Ga Ga K Ga Ga Ga Ga K Ga Ga K Ga Ga Ga K Ga Ga Ga Ga K Ga Ga K Ga Ga Ga K Ga Ga Ga Ga K Ga Ga K Ga Ga Ga K Ga Ga W W W W W W W W W W W W W W W W W W W W W W W W W W W W W W W W W W W W W W W W W W W W W W W W W W W W W W W W W W W W W W W W", "substrate_atoms": 72, "positions_from_the_learned_potential_A": [[2.96, 5.06, 6.78], [1.63, 7.28, 7.35], [3.1, 1.65, 7.31], [0.59, 4.92, 7.86], [3.98, 7.16, 8.23], [5.92, 4.33, 8.23], [5.93, 8.63, 8.58], [8.1, 7.51, 8.73], [2.68, 5.32, 9.54], [0.11, 2.16, 9.57], [1.94, 7.78, 10.02], [0.24, 5.7, 10.33], [5.17, 1.27, 10.48], [3.61, 3.45, 10.99], [5.41, 6.44, 11.44], [2.81, 0.91, 11.47], [6.07, 2.99, 11.99], [8.12, 0.0, 12.32], [8.12, 4.37, 12.32], [1.61, 3.03, 12.67], [4.87, 0.9, 13.22], [2.3, 6.55, 13.25], [4.15, 3.47, 13.64], [2.48, 1.34, 14.13], [7.46, 5.71, 14.27], [5.79, 7.84, 14.76], [7.64, 2.18, 15.15], [5.07, 5.27, 15.19], [8.33, 7.4, 15.73], [1.82, 4.37, 16.08], [1.82, 0.0, 16.08], [3.85, 7.4, 16.42], [7.1, 5.27, 16.97], [4.53, 2.18, 17.0], [6.39, 7.84, 17.39], [4.72, 5.71, 17.88], [1.16, 1.34, 18.03], [8.02, 3.47, 18.51], [1.35, 6.55, 18.9], [7.31, 0.9, 18.94], [2.03, 3.03, 19.48], [4.06, 0.0, 19.83], [4.06, 4.37, 19.83], [6.09, 3.03, 20.18], [0.81, 0.9, 20.72], [6.77, 6.55, 20.76], [0.09, 3.47, 21.15], [6.96, 1.34, 21.63], [3.4, 5.71, 21.78], [1.73, 7.84, 22.27], [3.58, 2.18, 22.66], [1.02, 5.27, 22.69], [4.27, 7.4, 23.24], [6.23, 4.39, 23.45], [6.38, 0.06, 23.7], [8.4, 7.29, 24.05], [2.92, 5.22, 24.44], [0.54, 2.14, 24.55], [2.34, 8.0, 24.73], [0.41, 5.34, 25.56], [5.8, 1.55, 25.74], [4.01, 3.48, 25.93], [5.81, 6.83, 26.28], [3.37, 0.92, 26.44], [6.76, 3.86, 26.76], [0.14, 8.55, 27.14], [0.51, 4.47, 28.25], [2.46, 2.43, 28.29], [6.76, 1.95, 28.37], [2.65, 6.61, 27.42], [4.57, 4.36, 28.29], [4.78, 0.07, 28.53], [2.55, 2.25, 41.22], [4.68, 2.24, 39.73], [2.54, 2.24, 38.07], [4.68, 2.24, 36.47], [2.54, 2.24, 34.83], [4.68, 2.24, 33.23], [2.53, 2.25, 31.61], [2.54, 4.45, 30.05], [6.82, 2.25, 41.22], [0.41, 2.24, 39.73], [6.81, 2.24, 38.07], [0.41, 2.24, 36.47], [6.81, 2.24, 34.84], [0.41, 2.24, 33.23], [6.81, 2.25, 31.61], [6.8, 4.4, 29.7], [0.42, 0.06, 41.22], [2.54, 0.06, 39.73], [0.41, 0.06, 38.07], [2.54, 0.06, 36.47], [0.41, 0.06, 34.83], [2.54, 0.05, 33.22], [0.43, 0.05, 31.59], [0.36, 2.27, 29.97], [2.55, 6.62, 41.22], [4.68, 6.61, 39.73], [2.54, 6.61, 38.07], [4.68, 6.61, 36.47], [2.54, 6.62, 34.83], [4.66, 6.62, 33.22], [2.54, 6.64, 31.49], [2.55, 0.19, 30.02], [4.68, 0.06, 41.22], [6.81, 0.06, 39.73], [4.68, 0.06, 38.07], [6.81, 0.06, 36.47], [4.67, 0.06, 34.83], [6.81, 0.05, 33.24], [4.68, 0.06, 31.59], [4.69, 2.3, 30.08], [6.82, 6.62, 41.22], [0.41, 6.61, 39.73], [6.81, 6.61, 38.07], [0.41, 6.61, 36.47], [6.81, 6.61, 34.84], [0.42, 6.61, 33.23], [6.8, 6.58, 31.65], [6.89, 0.01, 30.1], [0.42, 4.43, 41.22], [2.54, 4.43, 39.73], [0.41, 4.43, 38.07], [2.54, 4.43, 36.47], [0.41, 4.43, 34.84], [2.54, 4.44, 33.23], [0.39, 4.42, 31.6], [0.19, 6.45, 30.04], [4.68, 4.43, 41.22], [6.81, 4.43, 39.73], [4.68, 4.43, 38.07], [6.81, 4.43, 36.47], [4.67, 4.43, 34.84], [6.81, 4.42, 33.25], [4.69, 4.43, 31.64], [4.83, 6.48, 29.99]], "relaxed_positions_A": [[2.96, 5.06, 6.78], [1.63, 7.28, 7.35], [3.1, 1.65, 7.31], [0.59, 4.92, 7.86], [3.98, 7.16, 8.23], [5.92, 4.33, 8.23], [5.93, 8.63, 8.58], [8.1, 7.51, 8.73], [2.68, 5.32, 9.54], [0.11, 2.16, 9.57], [1.94, 7.78, 10.02], [0.24, 5.7, 10.33], [5.17, 1.27, 10.48], [3.61, 3.45, 10.99], [5.41, 6.44, 11.44], [2.81, 0.91, 11.47], [6.07, 2.99, 11.99], [8.12, 0.0, 12.32], [8.12, 4.37, 12.32], [1.61, 3.03, 12.67], [4.87, 0.9, 13.22], [2.3, 6.55, 13.25], [4.15, 3.47, 13.64], [2.48, 1.34, 14.13], [7.46, 5.71, 14.27], [5.79, 7.84, 14.76], [7.64, 2.18, 15.15], [5.07, 5.27, 15.19], [8.33, 7.4, 15.73], [1.82, 4.37, 16.08], [1.82, 0.0, 16.08], [3.85, 7.4, 16.42], [7.1, 5.27, 16.97], [4.53, 2.18, 17.0], [6.39, 7.84, 17.39], [4.72, 5.71, 17.88], [1.16, 1.34, 18.03], [8.02, 3.47, 18.51], [1.35, 6.55, 18.9], [7.31, 0.9, 18.94], [2.03, 3.03, 19.48], [4.06, 0.0, 19.83], [4.06, 4.37, 19.83], [6.09, 3.03, 20.18], [0.81, 0.9, 20.72], [6.77, 6.55, 20.76], [0.09, 3.47, 21.15], [6.96, 1.34, 21.63], [3.4, 5.71, 21.78], [1.73, 7.84, 22.27], [3.58, 2.18, 22.66], [1.02, 5.27, 22.69], [4.27, 7.4, 23.24], [6.21, 4.39, 23.46], [6.37, 0.06, 23.71], [8.36, 7.24, 24.1], [2.86, 5.25, 24.46], [0.54, 2.18, 24.53], [2.33, 8.0, 24.72], [0.28, 5.32, 25.7], [5.82, 1.56, 25.78], [3.96, 3.51, 25.96], [5.73, 6.83, 26.26], [3.37, 0.99, 26.34], [6.68, 3.86, 26.81], [0.11, 8.65, 27.12], [0.5, 4.38, 28.24], [2.51, 2.37, 28.34], [6.76, 1.98, 28.44], [2.57, 6.67, 27.44], [4.52, 4.41, 28.3], [4.72, 0.14, 28.51], [2.54, 2.25, 41.23], [4.67, 2.25, 39.74], [2.54, 2.25, 38.08], [4.67, 2.25, 36.48], [2.53, 2.25, 34.84], [4.67, 2.25, 33.25], [2.53, 2.26, 31.61], [2.56, 4.51, 30.07], [6.81, 2.25, 41.23], [0.4, 2.25, 39.74], [6.8, 2.25, 38.08], [0.4, 2.25, 36.48], [6.8, 2.24, 34.84], [0.41, 2.24, 33.24], [6.81, 2.25, 31.58], [6.77, 4.45, 29.74], [0.41, 0.07, 41.23], [2.54, 0.07, 39.74], [0.4, 0.06, 38.08], [2.54, 0.06, 36.48], [0.41, 0.06, 34.85], [2.53, 0.06, 33.25], [0.42, 0.05, 31.6], [0.4, 2.24, 30.0], [2.54, 6.62, 41.23], [4.67, 6.62, 39.74], [2.54, 6.62, 38.08], [4.67, 6.62, 36.48], [2.53, 6.62, 34.84], [4.66, 6.62, 33.24], [2.53, 6.65, 31.53], [2.55, 0.16, 30.06], [4.68, 0.07, 41.23], [6.81, 0.07, 39.74], [4.67, 0.06, 38.08], [6.8, 0.06, 36.48], [4.66, 0.06, 34.84], [6.81, 0.07, 33.26], [4.67, 0.07, 31.59], [4.68, 2.33, 30.11], [6.81, 6.62, 41.23], [0.4, 6.62, 39.74], [6.8, 6.62, 38.08], [0.4, 6.62, 36.48], [6.8, 6.62, 34.86], [0.41, 6.61, 33.24], [6.79, 6.59, 31.69], [6.86, 0.02, 30.12], [0.41, 4.44, 41.23], [2.54, 4.44, 39.74], [0.4, 4.43, 38.08], [2.54, 4.43, 36.48], [0.4, 4.43, 34.85], [2.53, 4.45, 33.24], [0.39, 4.43, 31.59], [0.12, 6.41, 30.02], [4.68, 4.44, 41.23], [6.81, 4.44, 39.74], [4.67, 4.43, 38.08], [6.8, 4.43, 36.48], [4.67, 4.43, 34.85], [6.8, 4.42, 33.24], [4.67, 4.45, 31.62], [4.89, 6.55, 29.96]], "largest_force_eV_per_A": 0.066}, "notes_on_the_results": {"warnings": ["Alone, the slab of KGa₃ has states deep in its gap, as a face that isn't fully reconstructed does. Its bare levels, the dipole and the work may therefore be far from a real surface's.", "The Fermi level has reached r²SCAN's own valence band, whose carriers hold it back, so the barriers are less sure. The edges are read just behind the relaxed atoms.", "The interface has rearranged, moving an atom of Ga in KGa₃ by 2.3 Å. The work includes that, and another search could end elsewhere."]}, "run_times": ["structure search with the learned potential PET-MAD and D3 (136 atoms): 222 s on 16 vCPUs (AMD EPYC).", "r²SCAN+rVV10 potentials and edges of a bulk crystal in our DFT code (12 atoms): 23 s on 16 vCPUs (Intel Xeon).", "HSE06 band edges of a bulk crystal in our DFT code (12 atoms): 25 s on 16 vCPUs (Intel Xeon).", "r²SCAN+rVV10 relaxation of a slab in our DFT code, 3 runs (64 to 136 atoms): 169 to 287 s each on 16 vCPUs (AMD EPYC, Intel Xeon).", "r²SCAN+rVV10 single point of a slab in our DFT code (136 atoms): 197 s on 60 vCPUs (AMD EPYC).", "r²SCAN+rVV10 single point of a slab in our DFT code, 2 runs (64 to 72 atoms): 67 to 92 s each on 16 vCPUs (AMD EPYC)."]}